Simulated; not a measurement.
{"formula": "La4Pt2Cu5", "space_group": "P2/m", "property": "Bader charges", "method": {"name": "r²SCAN, with Bader's analysis of the density", "program": "our DFT code", "known_error": "In our tests on over 100 crystals, our DFT code's and VASP's mean charges of an element differed by 0.01 e in the median, and by about 0.3 e at most, in perchlorates, where our DFT code's match a calculation with all the electrons."}, "notes": ["Sites are numbered by element in the order of the structure's list, and are given only where an element's atoms differ by 0.05 e or more.", "A Bader charge is not an oxidation state: in a salt it's usually smaller, and in an alloy it also counts how the atoms share the space.", "Our own script averages the atoms' charges, and gives any maximum of the density on a bond between two like atoms of a non-metal or metalloid to those atoms.", "Electrons between the atoms, as in an electride, count as an atom's unless the density has a maximum there.", "The values leave out spin–orbit coupling."], "values": {"mean_charges_e": {"La": 1.46, "Pt": -1.31, "Cu": -0.64}, "charges_of_unlike_sites_e": {"La1": 1.52, "La2": 1.4, "Cu1": -0.73, "Cu2": -0.67, "Cu3": -0.57}, "mean_basin_volumes_Å3": {"La": 22.8, "Pt": 25.1, "Cu": 21.1}}, "structure": {"cell": {"a": 7.139, "b": 4.01, "c": 8.629, "beta": 86.62}, "sites": [["La", "2m", 0.2506, 0, 0.6304], ["La", "2m", 0.2626, 0, 0.1473], ["Pt", "2n", 0.4354, 0.5, 0.3529], ["Cu", "1b", 0, 0.5, 0], ["Cu", "2n", 0.0794, 0.5, 0.3757], ["Cu", "2n", 0.3619, 0.5, 0.9014]], "relaxed_in": "r²SCAN", "starting_structure": "a guess, made by putting other elements into a known structure and scaling its cell"}, "ground_state": {"method": "r²SCAN", "program": "our DFT code", "energy_above_hull_meV_per_atom": 135, "magnetic_order": "none"}, "run_times": {"this_property": ["Our DFT code, r²SCAN single point with Bader charges (11 atoms, 336 k-points): 25 s on 16 vCPUs (AMD EPYC)."]}}